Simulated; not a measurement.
{"subject": "Diffusion of Re along the Σ5 (310)[001] symmetric tilt boundary of Rh (fcc)", "series": ["Solutes and the host's own atoms diffusing along the Σ5 (310)[001] symmetric tilt boundary of Rh (fcc), in which the moving element changes", "Diffusion of Re along grain boundaries of Rh (fcc), in which the boundary changes", "Diffusion of Re along the Σ5 (310)[001] symmetric tilt boundary of metals, in which the host changes"], "method": "Plane-wave PAW r²SCAN, at a cutoff of 450 eV, with no spin–orbit coupling, zero-point energy, tunnelling or entropy. The periodic cell has 152 sites and one defect, 9.7 Å from its images. Its size is fixed, as are the atoms at its second boundary, 11.8 Å away. The perfect crystal's cell has 108 sites, and meshes that are about as dense. A learned potential proposed the defect's forms and the hops between them, some of several atoms at once, within about 4.5 Å of the boundary. An optimiser of ours then relaxed on r²SCAN's forces the forms that might be lowest, and the forms and saddles of the lowest routes, aiming at 0.03 eV/Å, on 4 k-points and with a Gaussian smearing of 0.25 eV. Those runs had no spin. It passed by those of the host's hops that the potential, corrected by the case's DFT results, put about 0.3 eV or more under their route's top. Hops in which atoms pass from site to site in a ring round the cell were left out. Each relaxed hop was traced from end to end, in steps that move no atom by more than about 1 Å, so a short one may have no points but its ends and its top. No frequencies were calculated. Each energy is a single point on 28 k-points, with a search for lower electronic states, extrapolated from a smearing of 0.15 eV. There the program solves a few k-points and interpolates to the rest, and the search's trials take a coarser mesh. The other methods are such single points on r²SCAN's deciding structures, on 28 k-points, scaled to their own volume of Rh: PBEsol (360 eV, lengths × 0.9943) and RPBE (360 eV, lengths × 1.0142). Lengths, charges and moments are r²SCAN's. A route is a chain of hops that carries Re on without end, at least partly along the named direction, and its migration barrier is its highest point over that defect's lowest form. A guest and its vacancy or extra atom travel together, within about half the cell's width, so routes on which they part are left out. Each activation energy counts from the lowest state in its own cell, so where the boundary binds the mover it can have a higher one than the crystal and still carry more. An activation energy adds the cost of forming that defect from the lowest state of Re in the same cell, with the host's atoms taken from or given to the perfect crystal.", "known_errors": "In random cases without a gap, a second search, twice as hard and on another potential, changed the easiest direction's value by 0.03 eV on average (2% of the mean value), and by over 0.1 eV in 4 of 32, and the other direction's by 0.02 eV on average (1% of the mean value), and by over 0.1 eV in 3 of 32. In tests, mostly of metals' grain boundaries, a new search in a cell of about twice the area changed the easiest direction's value by 0.15 eV on average (8% of the mean value), and by over 0.1 eV in 7 of 12, and the other direction's by 0.13 eV on average (6% of the mean value), and by over 0.1 eV in 3 of 11. One ordered boundary or interface at 0 K isn't a real one, which is more disordered and has many routes.", "lab_check": "This sort missed its lab check, of activation energies in metals. Differences between guests in one metal were off by 0.41 eV, or 148% of their measured size. Differences between metals' self-diffusion were off by 0.50 eV, or 54% of their measured size. Most guests' measurements are of the triple product, which includes segregation, and were compared with the route's top over the guest in the perfect crystal. The median of three of our higher-energy boundaries stood for a polycrystal. Each was taken in its easiest direction, though a real polycrystal needs the harder ones too.", "clean_boundary": {"method": "r²SCAN", "crystal": "fcc", "sigma": 5, "disorientation_deg": 36.87, "energy_J_m2": 1.458, "excess_volume_A": 0.35, "work_of_separation_J_m2": 4.14, "roomiest_hole_radius_A": 2.08, "roomiest_hole_radius_in_the_bulk_A": 1.9, "repeat_in_coincidence_cells": 1, "found_by": "A search of 3,467 trials on interatomic potentials, ranked by the learned PET-MAD, varied the grains' slide, the boundary's number of atoms and its repeat, at the crystal's composition. r²SCAN relaxed the lowest candidates, and this is the lowest of those that ended soundly, or the simplest that ties with it."}, "doubts": ["Some of these results are doubtful; see the notes after them."], "in_the_perfect_crystal": [{"defect": "Re on a site", "searched": {"PET-MAD": {"starts": 5, "forms": 1}, "r²SCAN": {"forms": 1}}, "forms": [{"form": "A", "Re": {"neighbours_A": {"Rh": [2.66, 2.66, 2.66, 2.66, 2.66, 2.66, 2.66, 2.66, 2.66, 2.66, 2.66, 2.66]}, "next_atom_beyond_those_A": 3.81, "Voronoi_volume_A3": 13.4, "from_the_nearest_Rh_site_A": 0.0, "Bader_charge_e": 0.66}, "over_the_lowest_form_eV": {"r²SCAN": 0.0}}], "lowest_form_over_the_lowest_state_of_Re_here_eV": {"r²SCAN": 0.0, "PBEsol": 0.0, "RPBE": 0.0}}, {"defect": "Re in place of Rh, with one Rh vacancy", "searched": {"PET-MAD": {"starts": 20, "forms": 6, "paths": 10}, "r²SCAN": {"forms": 5, "paths": 1}}, "forms": [{"form": "A", "Re": {"neighbours_A": {"Rh": [2.65, 2.65, 2.65, 2.65, 2.66, 2.67, 2.67, 2.68, 2.68, 2.68, 2.68, 2.7]}, "next_atom_beyond_those_A": 3.79, "Voronoi_volume_A3": 13.4, "from_the_nearest_Rh_site_A": 0.03, "Bader_charge_e": 0.67}, "emptiest_Rh_site_before_it_was_emptied": {"neighbours_A": {"Rh": [2.69, 2.69, 2.69, 2.69, 2.69, 2.69, 2.69, 2.69, 2.69, 2.69, 2.69, 2.69]}, "next_atom_beyond_those_A": 3.8, "Voronoi_volume_A3": 13.7}, "nearest_atom_to_that_site_now_A": 2.64, "Re_to_that_A": 5.34, "over_the_lowest_form_eV": {"r²SCAN": 0.0}}, {"form": "B", "Re": {"neighbours_A": {"Rh": [2.66, 2.66, 2.66, 2.66, 2.66, 2.66, 2.66, 2.67, 2.67, 2.67, 2.67, 2.67]}, "next_atom_beyond_those_A": 3.81, "Voronoi_volume_A3": 13.4, "from_the_nearest_Rh_site_A": 0.0, "Bader_charge_e": 0.66}, "emptiest_Rh_site_before_it_was_emptied": {"neighbours_A": {"Rh": [2.69, 2.69, 2.69, 2.69, 2.69, 2.69, 2.69, 2.69, 2.69, 2.69, 2.69, 2.69]}, "next_atom_beyond_those_A": 3.8, "Voronoi_volume_A3": 13.7}, "nearest_atom_to_that_site_now_A": 2.63, "Re_to_that_A": 7.11, "over_the_lowest_form_eV": {"r²SCAN": 0.03}}, {"form": "C", "Re": {"neighbours_A": {"Rh": [2.65, 2.65, 2.65, 2.65, 2.66, 2.66, 2.66, 2.66, 2.68, 2.68, 2.68, 2.68]}, "next_atom_beyond_those_A": 3.8, "Voronoi_volume_A3": 13.4, "from_the_nearest_Rh_site_A": 0.02, "Bader_charge_e": 0.64}, "emptiest_Rh_site_before_it_was_emptied": {"neighbours_A": {"Rh": [2.69, 2.69, 2.69, 2.69, 2.69, 2.69, 2.69, 2.69, 2.69, 2.69, 2.69, 2.69]}, "next_atom_beyond_those_A": 3.8, "Voronoi_volume_A3": 13.7}, "nearest_atom_to_that_site_now_A": 2.64, "Re_to_that_A": 3.78, "over_the_lowest_form_eV": {"r²SCAN": 0.07}}, {"form": "D", "Re": {"neighbours_A": {"Rh": [2.62, 2.62, 2.62, 2.62, 2.64, 2.66, 2.66, 2.67, 2.67, 2.67, 2.67]}, "next_atom_beyond_those_A": 3.77, "Voronoi_volume_A3": 14.1, "from_the_nearest_Rh_site_A": 0.01, "Bader_charge_e": 0.66}, "emptiest_Rh_site_before_it_was_emptied": {"neighbours_A": {"Rh": [2.69, 2.69, 2.69, 2.69, 2.69, 2.69, 2.69, 2.69, 2.69, 2.69, 2.69, 2.69]}, "next_atom_beyond_those_A": 3.8, "Voronoi_volume_A3": 13.7}, "nearest_atom_to_that_site_now_A": 2.61, "Re_to_that_A": 2.68, "over_the_lowest_form_eV": {"r²SCAN": 0.13}}], "lowest_form_over_the_lowest_state_of_Re_here_eV": {"r²SCAN": 1.76, "PBEsol": 1.99, "RPBE": 1.65}, "main_hops": [{"hop": 1, "between_forms": ["D", "D"], "atoms_that_move_A": [["Re", 2.67]], "Re_at_the_top": {"neighbours_A": {"Rh": [2.42, 2.42, 2.43, 2.43, 2.87, 2.87, 2.91, 2.91]}, "next_atom_beyond_those_A": 3.53, "Voronoi_volume_A3": 16.8, "Bader_charge_e": 0.69, "moment_muB": 0.84}, "top_over_its_two_ends_eV": {"r²SCAN": [2.55, 2.55]}, "top_over_the_lowest_form_eV": {"r²SCAN": 2.68}}], "lowest_route_in_any_direction": {"hops_in_a_repeat": 4, "repeat_A": 2.69, "highest_hop": 1, "migration_barrier_eV": {"r²SCAN": 2.68, "PBEsol": 2.84, "RPBE": 2.55}}}, {"defect": "Re as an interstitial, or on a site beside an interstitial Rh atom", "not_calculated": "The learned potential put this defect's forms, and any routes that it found, over 1 eV above another's."}], "at_the_boundary": [{"defect": "Re on a site", "searched": {"PET-MAD": {"starts": 23, "forms": 7}, "r²SCAN": {"forms": 1}}, "forms": [{"form": "A", "Re": {"height_A": 3.43, "neighbours_A": {"Rh": [2.6, 2.6, 2.65, 2.66, 2.66, 2.67, 2.68, 2.68, 2.69, 2.69, 2.69, 2.7]}, "next_atom_beyond_those_A": 3.81, "Voronoi_volume_A3": 13.3, "from_the_nearest_Rh_site_A": 0.05, "Bader_charge_e": 0.68}, "over_the_lowest_form_eV": {"r²SCAN": 0.0}}], "lowest_form_over_the_lowest_state_of_Re_here_eV": {"r²SCAN": 0.0, "PBEsol": 0.0, "RPBE": 0.0}}, {"defect": "Re in place of Rh, with one Rh vacancy", "searched": {"PET-MAD": {"starts": 167, "forms": 151, "paths": 361}, "r²SCAN": {"forms": 38, "paths": 14, "further_tops_looked_at": 6}}, "forms": [{"form": "A", "Re": {"height_A": 3.41, "neighbours_A": {"Rh": [2.59, 2.61, 2.65, 2.66, 2.66, 2.67, 2.67, 2.67, 2.69, 2.7, 2.7, 2.71]}, "next_atom_beyond_those_A": 3.79, "Voronoi_volume_A3": 13.4, "from_the_nearest_Rh_site_A": 0.08, "Bader_charge_e": 0.68}, "emptiest_Rh_site_before_it_was_emptied": {"height_A": 1.77, "neighbours_A": {"Rh": [2.45, 2.6, 2.63, 2.63, 2.64, 2.64, 2.67, 2.67, 2.72, 2.72]}, "next_atom_beyond_those_A": 3.56, "Voronoi_volume_A3": 14.3}, "nearest_atom_to_that_site_now_A": 2.18, "Re_to_that_A": 6.56, "over_the_lowest_form_eV": {"r²SCAN": 0.0}}, {"form": "B", "Re": {"height_A": 2.27, "neighbours_A": {"Rh": [2.51, 2.58, 2.58, 2.61, 2.62, 2.64, 2.65, 2.67, 2.68, 2.69]}, "next_atom_beyond_those_A": 3.28, "Voronoi_volume_A3": 14.4, "from_the_nearest_Rh_site_A": 0.06, "Bader_charge_e": 0.67}, "emptiest_Rh_site_before_it_was_emptied": {"height_A": 1.77, "neighbours_A": {"Rh": [2.45, 2.6, 2.63, 2.63, 2.64, 2.64, 2.67, 2.67, 2.72, 2.72]}, "next_atom_beyond_those_A": 3.56, "Voronoi_volume_A3": 14.3}, "nearest_atom_to_that_site_now_A": 2.19, "Re_to_that_A": 2.72, "over_the_lowest_form_eV": {"r²SCAN": 0.26}}, {"form": "C", "Re": {"height_A": 0.58, "neighbours_A": {"Rh": [2.37, 2.53, 2.54, 2.54, 2.56, 2.63, 2.66, 2.67, 2.68]}, "next_atom_beyond_those_A": 3.15, "Voronoi_volume_A3": 13.6, "from_the_nearest_Rh_site_A": 0.07, "Bader_charge_e": 0.67}, "emptiest_Rh_site_before_it_was_emptied": {"height_A": 0.58, "neighbours_A": {"Rh": [2.45, 2.59, 2.59, 2.6, 2.61, 2.7, 2.7, 2.72, 2.72]}, "next_atom_beyond_those_A": 3.22, "Voronoi_volume_A3": 14.4}, "nearest_atom_to_that_site_now_A": 2.25, "Re_to_that_A": 4.96, "over_the_lowest_form_eV": {"r²SCAN": 0.49}}, {"form": "D", "Re": {"height_A": 1.8, "neighbours_A": {"Rh": [2.43, 2.53, 2.53, 2.54, 2.57, 2.59, 2.63, 2.63, 2.68]}, "next_atom_beyond_those_A": 3.58, "Voronoi_volume_A3": 14.4, "from_the_nearest_Rh_site_A": 0.08, "Bader_charge_e": 0.69}, "emptiest_Rh_site_before_it_was_emptied": {"height_A": 2.27, "neighbours_A": {"Rh": [2.59, 2.59, 2.67, 2.67, 2.68, 2.68, 2.69, 2.7, 2.71, 2.71, 2.73]}, "next_atom_beyond_those_A": 3.31, "Voronoi_volume_A3": 14.2}, "nearest_atom_to_that_site_now_A": 2.37, "Re_to_that_A": 2.73, "over_the_lowest_form_eV": {"r²SCAN": 0.57}}, {"form": "E", "Re": {"height_A": 1.04, "neighbours_A": {"Rh": [2.61, 2.64, 2.65, 2.65, 2.65, 2.66, 2.66, 2.68, 2.69, 2.69]}, "next_atom_beyond_those_A": 3.37, "Voronoi_volume_A3": 14.9, "from_the_nearest_Rh_site_A": 0.06, "Bader_charge_e": 0.63}, "emptiest_Rh_site_before_it_was_emptied": {"height_A": 1.77, "neighbours_A": {"Rh": [2.45, 2.6, 2.63, 2.63, 2.64, 2.64, 2.67, 2.67, 2.72, 2.72]}, "next_atom_beyond_those_A": 3.56, "Voronoi_volume_A3": 14.3}, "nearest_atom_to_that_site_now_A": 2.17, "Re_to_that_A": 3.62, "over_the_lowest_form_eV": {"r²SCAN": 0.62}}, {"form": "F", "Re": {"height_A": 1.03, "neighbours_A": {"Rh": [2.55, 2.63, 2.64, 2.64, 2.66, 2.66, 2.67, 2.69, 2.72]}, "next_atom_beyond_those_A": 3.2, "Voronoi_volume_A3": 15.7, "from_the_nearest_Rh_site_A": 0.05, "Bader_charge_e": 0.62}, "emptiest_Rh_site_before_it_was_emptied": {"height_A": 0.58, "neighbours_A": {"Rh": [2.45, 2.59, 2.59, 2.6, 2.61, 2.7, 2.7, 2.72, 2.72]}, "next_atom_beyond_those_A": 3.22, "Voronoi_volume_A3": 14.4}, "nearest_atom_to_that_site_now_A": 2.05, "Re_to_that_A": 2.74, "over_the_lowest_form_eV": {"r²SCAN": 0.87}}, {"form": "G", "Re": {"height_A": 1.15, "neighbours_A": {"Rh": [2.59, 2.59, 2.6, 2.6, 2.61, 2.61, 2.65, 2.65, 2.67, 2.68]}, "next_atom_beyond_those_A": 3.72, "Voronoi_volume_A3": 14.4, "from_the_nearest_Rh_site_A": 0.16, "Bader_charge_e": 0.65}, "emptiest_Rh_site_before_it_was_emptied": {"height_A": 2.27, "neighbours_A": {"Rh": [2.59, 2.59, 2.67, 2.67, 2.68, 2.68, 2.69, 2.7, 2.71, 2.71, 2.73]}, "next_atom_beyond_those_A": 3.31, "Voronoi_volume_A3": 14.2}, "nearest_atom_to_that_site_now_A": 2.24, "Re_to_that_A": 3.47, "over_the_lowest_form_eV": {"r²SCAN": 0.91}}], "lowest_form_over_the_lowest_state_of_Re_here_eV": {"r²SCAN": 1.35, "PBEsol": 1.47, "RPBE": 1.23}, "main_hops": [{"hop": 1, "between_forms": ["B", "D"], "atoms_that_move_A": [["Re", 2.78]], "Re_at_the_top": {"height_A": 1.6, "neighbours_A": {"Rh": [2.42, 2.44, 2.48, 2.58, 2.6, 2.83, 2.85, 2.96, 3.03]}, "next_atom_beyond_those_A": 3.32, "Voronoi_volume_A3": 16.1, "Bader_charge_e": 0.65}, "top_over_its_two_ends_eV": {"r²SCAN": [1.08, 0.77]}, "top_over_the_lowest_form_eV": {"r²SCAN": 1.34}}, {"hop": 2, "between_forms": ["C", "F"], "atoms_that_move_A": [["Re", 2.76], ["Rh", 2.37]], "Re_at_the_top": {"height_A": 0.11, "neighbours_A": {"Rh": [2.36, 2.38, 2.48, 2.51, 2.65, 2.69, 2.69]}, "next_atom_beyond_those_A": 3.17, "Voronoi_volume_A3": 15.1, "Bader_charge_e": 0.71}, "top_over_its_two_ends_eV": {"r²SCAN": [0.89, 0.51]}, "top_over_the_lowest_form_eV": {"r²SCAN": 1.38}}, {"hop": 3, "between_forms": ["G", "E"], "atoms_that_move_A": [["Rh", 2.69]], "Rh_at_the_top": {"height_A": 1.62, "neighbours_A": {"Rh": [2.45, 2.49, 2.5, 2.62, 2.66, 2.95, 2.98, 3.07], "Re": [2.91]}, "next_atom_beyond_those_A": 3.32, "Voronoi_volume_A3": 16.8, "Bader_charge_e": 0.01}, "top_over_its_two_ends_eV": {"r²SCAN": [0.54, 0.83]}, "top_over_the_lowest_form_eV": {"r²SCAN": 1.45}}], "lowest_route_along_[001]": {"hops_in_a_repeat": 6, "repeat_A": {"[001]": 3.8, "[1-30]": 0.0}, "highest_hop": 1, "migration_barrier_eV": {"r²SCAN": 1.34, "PBEsol": 1.4, "RPBE": 1.3}}, "lowest_route_along_[1-30]": {"hops_in_a_repeat": 24, "repeat_A": {"[001]": 7.6, "[1-30]": 6.01}, "highest_hop": 3, "migration_barrier_eV": {"r²SCAN": 1.45, "PBEsol": 1.46, "RPBE": 1.35}}}, {"defect": "Re as an interstitial, or on a site beside an interstitial Rh atom", "searched": {"PET-MAD": {"starts": 146, "forms": 65, "paths": 1560}, "r²SCAN": {"forms": 20, "paths": 15, "further_tops_looked_at": 51}}, "forms": [{"form": "A", "Re": {"height_A": 1.75, "neighbours_A": {"Rh": [2.53, 2.56, 2.63, 2.63, 2.63, 2.66, 2.66, 2.67, 2.69, 2.69, 2.74, 2.75]}, "next_atom_beyond_those_A": 3.74, "Voronoi_volume_A3": 13.2, "from_the_nearest_Rh_site_A": 0.04, "Bader_charge_e": 0.68}, "Rh_atom_farthest_off_a_site": {"height_A": 1.22, "neighbours_A": {"Rh": [2.45, 2.48, 2.51, 2.53, 2.62, 2.65, 2.75, 2.77, 2.84, 3.1]}, "next_atom_beyond_those_A": 3.42, "Voronoi_volume_A3": 14.5, "from_the_nearest_Rh_site_A": 1.47}, "Re_to_that_A": 4.28, "host_atoms_well_off_their_sites": 4, "over_the_lowest_form_eV": {"r²SCAN": 0.0}}, {"form": "B", "Re": {"height_A": 2.38, "neighbours_A": {"Rh": [2.49, 2.53, 2.54, 2.55, 2.56, 2.59, 2.61, 2.66, 2.67, 2.83, 2.84]}, "next_atom_beyond_those_A": 3.52, "Voronoi_volume_A3": 13.1, "from_the_nearest_Rh_site_A": 0.15, "Bader_charge_e": 0.68}, "Rh_atom_farthest_off_a_site": {"height_A": 1.2, "neighbours_A": {"Rh": [2.45, 2.49, 2.51, 2.52, 2.6, 2.64, 2.77, 2.79, 2.84, 3.05]}, "next_atom_beyond_those_A": 3.4, "Voronoi_volume_A3": 14.4, "from_the_nearest_Rh_site_A": 1.51}, "Re_to_that_A": 4.13, "host_atoms_well_off_their_sites": 4, "over_the_lowest_form_eV": {"r²SCAN": 0.07}}, {"form": "C", "Re": {"height_A": 2.88, "neighbours_A": {"Rh": [2.56, 2.56, 2.59, 2.64, 2.64, 2.69, 2.69, 2.7, 2.7, 2.7, 2.7, 2.72]}, "next_atom_beyond_those_A": 3.82, "Voronoi_volume_A3": 13.3, "from_the_nearest_Rh_site_A": 0.1, "Bader_charge_e": 0.65}, "Rh_atom_farthest_off_a_site": {"height_A": 1.23, "neighbours_A": {"Rh": [2.45, 2.48, 2.52, 2.52, 2.63, 2.66, 2.76, 2.78, 2.83]}, "next_atom_beyond_those_A": 3.11, "Voronoi_volume_A3": 14.5, "from_the_nearest_Rh_site_A": 1.47}, "Re_to_that_A": 4.34, "host_atoms_well_off_their_sites": 4, "over_the_lowest_form_eV": {"r²SCAN": 0.08}}, {"form": "D", "Re": {"height_A": 1.8, "neighbours_A": {"Rh": [2.42, 2.47, 2.48, 2.49, 2.51, 2.57, 2.62, 2.67, 2.73, 3.05]}, "next_atom_beyond_those_A": 3.53, "Voronoi_volume_A3": 13.4, "from_the_nearest_Rh_site_A": 0.3, "Bader_charge_e": 0.71}, "Rh_atom_farthest_off_a_site": {"height_A": 0.82, "neighbours_A": {"Re": [2.42], "Rh": [2.42, 2.45, 2.5, 2.53, 2.58, 2.59, 2.67, 2.88, 2.9]}, "next_atom_beyond_those_A": 3.33, "Voronoi_volume_A3": 13.1, "from_the_nearest_Rh_site_A": 1.81}, "Re_to_that_A": 2.42, "host_atoms_well_off_their_sites": 2, "over_the_lowest_form_eV": {"r²SCAN": 0.24}}, {"form": "E", "Re": {"height_A": 1.27, "neighbours_A": {"Rh": [2.45, 2.45, 2.46, 2.48, 2.62, 2.63, 2.63, 2.71, 2.79]}, "next_atom_beyond_those_A": 3.2, "Voronoi_volume_A3": 13.8, "from_the_nearest_Rh_site_A": 1.39, "Bader_charge_e": 0.67}, "Rh_atom_farthest_off_a_site": {"height_A": 1.21, "neighbours_A": {"Rh": [2.47, 2.49, 2.52, 2.52, 2.63, 2.71, 2.78, 2.78], "Re": [2.63]}, "next_atom_beyond_those_A": 3.09, "Voronoi_volume_A3": 14.3, "from_the_nearest_Rh_site_A": 1.48}, "Re_to_that_A": 2.63, "host_atoms_well_off_their_sites": 3, "over_the_lowest_form_eV": {"r²SCAN": 0.3}}, {"form": "F", "Re": {"height_A": 0.74, "neighbours_A": {"Rh": [2.36, 2.43, 2.43, 2.44, 2.46, 2.57, 2.57, 2.78, 2.89, 2.89]}, "next_atom_beyond_those_A": 3.26, "Voronoi_volume_A3": 12.7, "from_the_nearest_Rh_site_A": 1.86, "Bader_charge_e": 0.69}, "host_atoms_well_off_their_sites": 1, "over_the_lowest_form_eV": {"r²SCAN": 0.31}}, {"form": "G", "Re": {"height_A": 0.03, "neighbours_A": {"Rh": [2.43, 2.5, 2.53, 2.61, 2.63, 2.67, 2.67, 2.68, 2.81, 2.83]}, "next_atom_beyond_those_A": 3.3, "Voronoi_volume_A3": 14.2, "from_the_nearest_Rh_site_A": 1.17, "Bader_charge_e": 0.67}, "Rh_atom_farthest_off_a_site": {"height_A": 1.21, "neighbours_A": {"Re": [2.43], "Rh": [2.47, 2.49, 2.6, 2.61, 2.69, 2.78, 2.82, 2.86, 3.03]}, "next_atom_beyond_those_A": 3.49, "Voronoi_volume_A3": 14.6, "from_the_nearest_Rh_site_A": 1.5}, "Re_to_that_A": 2.43, "host_atoms_well_off_their_sites": 3, "over_the_lowest_form_eV": {"r²SCAN": 0.34}}, {"form": "H", "Re": {"height_A": 1.13, "neighbours_A": {"Rh": [2.62, 2.63, 2.64, 2.65, 2.65, 2.65, 2.65, 2.67, 2.69, 2.7, 2.78]}, "next_atom_beyond_those_A": 3.46, "Voronoi_volume_A3": 14.4, "from_the_nearest_Rh_site_A": 0.14, "Bader_charge_e": 0.64}, "Rh_atom_farthest_off_a_site": {"height_A": 1.2, "neighbours_A": {"Rh": [2.45, 2.5, 2.51, 2.51, 2.61, 2.64, 2.75, 2.76, 2.87, 3.07]}, "next_atom_beyond_those_A": 3.35, "Voronoi_volume_A3": 14.4, "from_the_nearest_Rh_site_A": 1.51}, "Re_to_that_A": 5.14, "host_atoms_well_off_their_sites": 4, "over_the_lowest_form_eV": {"r²SCAN": 0.54}}], "lowest_form_over_the_lowest_state_of_Re_here_eV": {"r²SCAN": 1.17, "PBEsol": 1.25, "RPBE": 1.06}, "main_hops": [{"hop": 1, "between_forms": ["E", "D"], "atoms_that_move_A": [["Re", 1.14], ["Rh", 0.97]], "Re_at_the_top": {"height_A": 1.55, "neighbours_A": {"Rh": [2.43, 2.43, 2.45, 2.46, 2.47, 2.59, 2.65, 2.9, 3.03]}, "next_atom_beyond_those_A": 3.07, "Voronoi_volume_A3": 13.7, "Bader_charge_e": 0.69}, "top_over_its_two_ends_eV": {"r²SCAN": [0.09, 0.15]}, "top_over_the_lowest_form_eV": {"r²SCAN": 0.39}}, {"hop": 2, "between_forms": ["one that isn't listed", "D"], "atoms_that_move_A": [["Rh", 1.79], ["Rh", 1.66], ["Rh", 1.44], ["Rh", 1.23], ["Rh", 1.14]], "Rh_at_the_top": {"height_A": 1.13, "neighbours_A": {"Rh": [2.56, 2.62, 2.66, 2.66, 2.69, 2.7, 2.72, 2.79, 2.79, 2.87], "Re": [2.57]}, "next_atom_beyond_those_A": 3.57, "Voronoi_volume_A3": 14.5, "Bader_charge_e": -0.06}, "top_over_the_lowest_form_eV": {"r²SCAN": 0.4}}, {"hop": 3, "between_forms": ["F", "E"], "atoms_that_move_A": [["Rh", 1.25], ["Rh", 1.12], ["Re", 0.87]], "Re_at_the_top": {"height_A": 0.94, "neighbours_A": {"Rh": [2.44, 2.44, 2.46, 2.47, 2.48, 2.54, 2.61, 2.62, 2.73, 2.81]}, "next_atom_beyond_those_A": 3.48, "Voronoi_volume_A3": 12.6, "Bader_charge_e": 0.68}, "top_over_its_two_ends_eV": {"r²SCAN": [0.1, 0.11]}, "top_over_the_lowest_form_eV": {"r²SCAN": 0.41}}, {"hop": 4, "between_forms": ["one that isn't listed", "H"], "atoms_that_move_A": [["Rh", 1.15], ["Rh", 1.08]], "Rh_at_the_top": {"height_A": 1.66, "neighbours_A": {"Rh": [2.45, 2.46, 2.46, 2.49, 2.61, 2.62, 2.63, 2.84]}, "next_atom_beyond_those_A": 3.11, "Voronoi_volume_A3": 14.3, "Bader_charge_e": 0.01}, "top_over_the_lowest_form_eV": {"r²SCAN": 0.78}}, {"hop": 5, "between_forms": ["H", "one that isn't listed"], "atoms_that_move_A": [["Rh", 1.44], ["Rh", 1.39], ["Rh", 1.22], ["Rh", 1.17], ["Rh", 1.0]], "Rh_at_the_top": {"height_A": 1.12, "neighbours_A": {"Rh": [2.35, 2.42, 2.44, 2.51, 2.61, 2.63, 2.86, 2.86, 2.91, 2.93]}, "next_atom_beyond_those_A": 3.5, "Voronoi_volume_A3": 14.0, "Bader_charge_e": 0.0}, "top_over_the_lowest_form_eV": {"r²SCAN": 0.8}}, {"hop": 6, "between_forms": ["H", "G"], "atoms_that_move_A": [["Rh", 1.65], ["Rh", 1.62], ["Rh", 1.53], ["Rh", 1.37], ["Re", 1.29], ["Rh", 1.2], ["Rh", 1.18]], "Re_at_the_top": {"height_A": 0.85, "neighbours_A": {"Rh": [2.52, 2.59, 2.61, 2.61, 2.65, 2.72, 2.73, 2.75, 2.83, 3.08]}, "next_atom_beyond_those_A": 3.28, "Voronoi_volume_A3": 15.2, "Bader_charge_e": 0.62}, "top_over_its_two_ends_eV": {"r²SCAN": [0.28, 0.48]}, "top_over_the_lowest_form_eV": {"r²SCAN": 0.81}}, {"hop": 7, "between_forms": ["H", "one that isn't listed"], "atoms_that_move_A": [["Rh", 1.49], ["Rh", 1.35], ["Rh", 1.15], ["Rh", 1.12], ["Rh", 1.1]], "Rh_at_the_top": {"height_A": 1.77, "neighbours_A": {"Rh": [2.44, 2.45, 2.47, 2.53, 2.55, 2.64, 2.66, 2.78, 2.94]}, "next_atom_beyond_those_A": 3.27, "Voronoi_volume_A3": 14.3, "Bader_charge_e": 0.01}, "top_over_the_lowest_form_eV": {"r²SCAN": 0.83}}], "lowest_route_along_[001]": {"hops_in_a_repeat": 6, "repeat_A": {"[001]": 3.8, "[1-30]": 0.0}, "highest_hop": 3, "migration_barrier_eV": {"r²SCAN": 0.41, "PBEsol": 0.43, "RPBE": 0.37}}, "lowest_route_along_[1-30]": {"hops_in_a_repeat": 16, "repeat_A": {"[001]": 0.0, "[1-30]": 6.01}, "highest_hop": 7, "migration_barrier_eV": {"r²SCAN": 0.83, "PBEsol": 0.77, "RPBE": 0.78}}}], "result": {"in the perfect crystal": {"carried_in_r²SCAN_by": "Re in place of Rh, with one Rh vacancy", "activation_energy_eV": {"r²SCAN": 4.43, "PBEsol": 4.83, "RPBE": 4.2}}, "along [001]": {"carried_in_r²SCAN_by": "Re as an interstitial, or on a site beside an interstitial Rh atom", "activation_energy_eV": {"r²SCAN": 1.58, "PBEsol": 1.68, "RPBE": 1.43}}, "along [1-30]": {"carried_in_r²SCAN_by": "Re as an interstitial, or on a site beside an interstitial Rh atom", "activation_energy_eV": {"r²SCAN": 2.0, "PBEsol": 2.02, "RPBE": 1.84}}, "segregation_energy_eV_negative_if_bound": {"r²SCAN": -0.2, "PBEsol": -0.19, "RPBE": -0.18}, "easiest_top_over_the_lowest_state_in_the_perfect_crystal_eV": {"r²SCAN": 1.39, "PBEsol": 1.49, "RPBE": 1.25}, "easiest_direction_less_the_perfect_crystal_eV": {"r²SCAN": -2.85, "PBEsol": -3.15, "RPBE": -2.77}, "agreement": "The methods agree on the sign. In r²SCAN, PBEsol and RPBE the activation energy is lower along the boundary. They span 0.38 eV, or 12% of the largest.", "with_the_segregation_energy_counted": {"about": "That difference plus the segregation energy is the change in the activation energy of the flux of Re, while it's dilute and in equilibrium with the perfect crystal. A strongly bound one soon fills its sites, and then gains less.", "easiest_direction_less_the_perfect_crystal_eV": {"r²SCAN": -3.05, "PBEsol": -3.34, "RPBE": -2.94}, "agreement": "The methods agree on the sign. In r²SCAN, PBEsol and RPBE that flux has a lower activation energy along the boundary. They span 0.40 eV, or 12% of the largest."}, "log10_rates": {"about": "The common logarithm of (kT/h) exp(−E/kT), per second, with that activation energy as E. The prefactor is assumed, and entropies and correlation are left out, so it may be off by a few powers of ten.", "at_100_C": {"easiest direction": {"r²SCAN": -8.4, "PBEsol": -9.8, "RPBE": -6.4, "spread": 3.4}, "perfect crystal": {"r²SCAN": -46.9, "PBEsol": -52.3, "RPBE": -43.8, "spread": 8.5}}, "at_400_C": {"easiest direction": {"r²SCAN": 1.3, "PBEsol": 0.6, "RPBE": 2.4, "spread": 1.8}, "perfect crystal": {"r²SCAN": -20.0, "PBEsol": -23.0, "RPBE": -18.3, "spread": 4.7}}}}, "structures": {"of": "Re as an interstitial, or on a site beside an interstitial Rh atom, at the boundary, relaxed in r²SCAN", "cell_A": [[7.6012, 6.0093, 0.0], [-7.6012, 6.0093, 0.0], [0.0, 0.0, 23.541]], "boundary_at_z_A": 11.77, "symbols": "Rh Rh Rh Rh Rh Rh Rh Rh Rh Rh Rh Rh Rh Rh Rh Rh Rh Rh Rh Rh Rh Rh Rh Rh Rh Rh Rh Rh Rh Rh Rh Rh Rh Rh Rh Rh Rh Rh Rh Rh Rh Rh Rh Rh Rh Rh Rh Rh Rh Rh Rh Rh Rh Rh Rh Rh Rh Rh Rh Rh Rh Rh Rh Rh Rh Rh Rh Rh Rh Rh Rh Rh Rh Rh Rh Rh Rh Rh Rh Rh Rh Rh Rh Rh Rh Rh Rh Rh Rh Rh Rh Rh Rh Rh Rh Rh Rh Rh Rh Rh Rh Rh Rh Rh Rh Rh Rh Rh Rh Rh Rh Rh Rh Rh Rh Rh Rh Rh Rh Rh Rh Rh Rh Rh Rh Rh Rh Rh Rh Rh Rh Rh Rh Rh Rh Rh Rh Rh Rh Rh Rh Rh Rh Rh Rh Rh Rh Rh Rh Rh Rh Rh Re", "lowest_form_A": [[-1.9, 8.8, 0.58], [-3.8, 6.89, 0.99], [-1.9, 11.11, 1.77], [-1.9, 8.11, 21.77], [-3.8, 9.9, 22.55], [-1.9, 11.8, 22.96], [1.9, 2.79, 0.58], [0.0, 0.88, 0.99], [1.9, 5.11, 1.77], [1.9, 2.1, 21.77], [0.0, 3.89, 22.55], [1.9, 5.79, 22.96], [1.9, 8.8, 0.58], [0.0, 6.89, 0.99], [1.9, 11.11, 1.77], [1.9, 8.11, 21.77], [0.0, 9.9, 22.55], [1.9, 11.8, 22.96], [5.7, 8.8, 0.58], [3.8, 6.89, 0.99], [5.7, 11.11, 1.77], [5.7, 8.11, 21.77], [3.8, 9.9, 22.55], [5.7, 11.8, 22.96], [-3.8, 9.31, 2.26], [-1.9, 7.51, 2.84], [-3.8, 11.71, 3.47], [-1.9, 9.9, 4.09], [-3.8, 8.11, 4.68], [-1.9, 6.31, 5.24], [-3.8, 10.51, 5.87], [-1.88, 8.7, 6.46], [-3.81, 6.91, 7.06], [-1.88, 11.12, 7.63], [-3.82, 9.33, 8.28], [-1.92, 7.53, 8.87], [-3.77, 11.73, 9.41], [-3.83, 8.12, 10.69], [-1.94, 6.26, 11.19], [-1.78, 9.06, 12.35], [-3.77, 10.53, 11.79], [-1.98, 6.84, 13.6], [-3.79, 8.7, 14.06], [-1.95, 10.47, 14.63], [-3.81, 6.27, 15.3], [-1.93, 8.1, 15.94], [-3.82, 9.91, 16.45], [-1.89, 11.69, 17.08], [-3.82, 7.5, 17.67], [-1.92, 9.31, 18.3], [-3.81, 11.1, 18.87], [-1.91, 6.89, 19.45], [-3.81, 8.7, 20.07], [-1.9, 10.51, 20.7], [-3.8, 6.31, 21.3], [0.0, 3.3, 2.26], [1.9, 1.5, 2.85], [0.0, 5.7, 3.47], [1.9, 3.89, 4.1], [-0.0, 2.1, 4.68], [1.9, 0.3, 5.26], [-0.01, 4.5, 5.87], [1.9, 2.7, 6.48], [0.0, 0.9, 7.06], [1.9, 5.1, 7.65], [0.01, 3.32, 8.28], [1.9, 1.51, 8.89], [-0.04, 5.72, 9.41], [0.0, 8.12, 10.71], [0.02, 2.11, 10.69], [1.9, 0.22, 11.2], [1.9, 2.97, 12.38], [-0.03, 4.52, 11.78], [1.89, 0.78, 13.6], [-0.02, 2.68, 14.06], [1.89, 4.63, 14.47], [-0.0, 0.26, 15.3], [1.9, 2.13, 15.86], [0.02, 3.9, 16.45], [1.9, 5.69, 17.04], [0.01, 1.49, 17.67], [1.9, 3.3, 18.28], [0.0, 5.09, 18.87], [1.9, 0.88, 19.45], [0.0, 2.69, 20.07], [1.9, 4.5, 20.7], [0.0, 0.3, 21.3], [-0.0, 9.31, 2.25], [1.9, 7.52, 2.84], [-0.0, 11.71, 3.47], [1.9, 9.91, 4.08], [0.0, 8.11, 4.65], [1.9, 6.32, 5.23], [0.0, 10.52, 5.86], [1.9, 8.7, 6.45], [-0.01, 6.91, 7.04], [1.9, 11.1, 7.66], [-0.0, 9.31, 8.26], [1.9, 7.54, 8.8], [0.0, 11.72, 9.48], [1.9, 9.91, 10.06], [0.56, 6.66, 12.99], [1.9, 6.25, 10.98], [1.89, 8.99, 12.43], [0.0, 11.05, 12.77], [3.22, 6.66, 13.0], [-0.03, 8.78, 14.2], [1.89, 10.44, 14.69], [-0.03, 6.3, 15.38], [1.9, 8.08, 15.92], [-0.01, 9.91, 16.52], [1.9, 11.71, 17.07], [-0.0, 7.51, 17.7], [1.9, 9.32, 18.3], [-0.01, 11.11, 18.89], [1.9, 6.89, 19.45], [-0.01, 8.7, 20.07], [1.9, 10.51, 20.7], [0.0, 6.3, 21.28], [3.8, 9.31, 2.25], [5.7, 7.51, 2.84], [3.8, 11.71, 3.47], [5.7, 9.9, 4.09], [3.8, 8.11, 4.65], [5.7, 6.31, 5.24], [3.79, 10.52, 5.86], [5.68, 8.7, 6.46], [3.8, 6.91, 7.04], [5.68, 11.12, 7.63], [3.8, 9.32, 8.26], [5.72, 7.53, 8.87], [3.79, 11.72, 9.48], [5.66, 9.93, 10.01], [3.79, 8.12, 10.71], [5.73, 6.27, 11.19], [5.57, 9.06, 12.35], [3.78, 11.05, 12.77], [5.76, 6.83, 13.6], [3.82, 8.78, 14.2], [5.74, 10.47, 14.63], [3.82, 6.29, 15.38], [5.72, 8.1, 15.94], [3.8, 9.91, 16.52], [5.68, 11.69, 17.07], [3.8, 7.51, 17.7], [5.71, 9.31, 18.3], [3.8, 11.11, 18.89], [5.7, 6.89, 19.45], [3.8, 8.7, 20.07], [5.7, 10.51, 20.7], [3.8, 6.3, 21.28], [-1.87, 9.93, 10.01], [1.9, 3.88, 10.02]], "top_of_the_easiest_route_A": [[-1.9, 8.8, 0.58], [-3.8, 6.89, 0.99], [-1.9, 11.11, 1.77], [-1.9, 8.11, 21.77], [-3.8, 9.9, 22.55], [-1.9, 11.8, 22.96], [1.9, 2.79, 0.58], [0.0, 0.88, 0.99], [1.9, 5.11, 1.77], [1.9, 2.1, 21.77], [0.0, 3.89, 22.55], [1.9, 5.79, 22.96], [1.9, 8.8, 0.58], [0.0, 6.89, 0.99], [1.9, 11.11, 1.77], [1.9, 8.11, 21.77], [0.0, 9.9, 22.55], [1.9, 11.8, 22.96], [5.7, 8.8, 0.58], [3.8, 6.89, 0.99], [5.7, 11.11, 1.77], [5.7, 8.11, 21.77], [3.8, 9.9, 22.55], [5.7, 11.8, 22.96], [-3.8, 9.3, 2.25], [-1.91, 7.5, 2.84], [-3.8, 11.69, 3.47], [-1.9, 9.88, 4.08], [-3.82, 8.08, 4.67], [-1.92, 6.29, 5.23], [-3.8, 10.49, 5.84], [-1.88, 8.66, 6.44], [-3.83, 6.86, 7.06], [-1.89, 11.07, 7.63], [-3.76, 9.25, 8.12], [-1.98, 7.45, 8.91], [-3.79, 11.69, 9.41], [-1.98, 9.78, 9.97], [-3.76, 7.82, 11.28], [-1.79, 6.01, 11.17], [-1.86, 9.31, 12.37], [-3.8, 11.18, 12.87], [-1.9, 6.97, 13.51], [-3.75, 8.77, 14.1], [-1.88, 10.57, 14.66], [-3.8, 6.36, 15.27], [-1.88, 8.16, 15.91], [-3.79, 9.95, 16.49], [-1.9, 11.74, 17.06], [-3.8, 7.54, 17.67], [-1.9, 9.35, 18.3], [-3.8, 11.14, 18.88], [-1.9, 6.92, 19.45], [-3.8, 8.72, 20.07], [-1.9, 10.53, 20.7], [-3.8, 6.31, 21.28], [-0.0, 3.29, 2.26], [1.9, 1.49, 2.84], [-0.0, 5.68, 3.47], [1.9, 3.87, 4.1], [-0.0, 2.07, 4.68], [1.89, 0.28, 5.25], [-0.01, 4.47, 5.87], [1.87, 2.66, 6.51], [-0.01, 0.87, 7.12], [1.9, 5.05, 7.64], [-0.0, 3.26, 8.31], [1.85, 1.41, 8.98], [-0.01, 5.85, 9.31], [2.42, 3.68, 10.08], [0.0, 1.58, 11.43], [1.96, -0.05, 11.19], [1.92, 3.32, 12.46], [0.0, 5.24, 12.95], [1.91, 0.95, 13.51], [-0.01, 2.75, 14.1], [1.92, 4.57, 14.72], [0.01, 0.35, 15.26], [1.91, 2.15, 15.89], [0.0, 3.94, 16.5], [1.9, 5.74, 17.08], [0.0, 1.53, 17.67], [1.91, 3.33, 18.3], [0.0, 5.13, 18.88], [1.9, 0.9, 19.44], [0.0, 2.71, 20.07], [1.9, 4.52, 20.7], [0.0, 0.3, 21.28], [0.0, 9.31, 2.24], [1.91, 7.5, 2.84], [-0.0, 11.69, 3.47], [1.9, 9.88, 4.08], [-0.0, 8.09, 4.62], [1.9, 6.29, 5.24], [-0.01, 10.48, 5.86], [1.86, 8.66, 6.45], [-0.01, 6.88, 6.97], [1.87, 11.08, 7.65], [-0.02, 9.24, 8.26], [1.92, 7.43, 8.87], [-0.03, 11.6, 9.52], [1.9, 9.78, 9.94], [-0.01, 8.08, 10.79], [1.83, 6.01, 11.17], [1.9, 9.28, 12.35], [0.0, 11.14, 12.84], [1.91, 6.96, 13.52], [0.01, 8.75, 14.06], [1.9, 10.56, 14.65], [0.0, 6.38, 15.33], [1.9, 8.16, 15.9], [0.01, 9.96, 16.48], [1.9, 11.74, 17.05], [0.0, 7.55, 17.7], [1.9, 9.35, 18.3], [0.0, 11.13, 18.87], [1.9, 6.92, 19.45], [0.0, 8.72, 20.08], [1.9, 10.53, 20.7], [0.0, 6.31, 21.29], [3.8, 9.3, 2.25], [5.7, 7.5, 2.84], [3.79, 11.69, 3.47], [5.69, 9.88, 4.1], [3.81, 8.09, 4.67], [5.71, 6.29, 5.25], [3.78, 10.48, 5.85], [5.71, 8.67, 6.5], [3.81, 6.87, 7.05], [5.68, 11.09, 7.62], [3.75, 9.24, 8.16], [5.72, 7.42, 8.95], [3.78, 11.68, 9.45], [5.39, 9.78, 9.96], [3.76, 7.99, 10.88], [5.59, 6.02, 11.2], [5.66, 9.31, 12.37], [3.81, 11.17, 12.86], [5.7, 6.96, 13.52], [3.78, 8.76, 14.09], [5.69, 10.57, 14.7], [3.81, 6.36, 15.28], [5.7, 8.16, 15.9], [3.8, 9.95, 16.48], [5.7, 11.75, 17.07], [3.8, 7.54, 17.68], [5.7, 9.34, 18.3], [3.8, 11.13, 18.87], [5.7, 6.91, 19.44], [3.8, 8.72, 20.07], [5.7, 10.53, 20.7], [3.8, 6.31, 21.29], [0.08, 3.94, 10.83]]}, "notes_on_the_results": {"doubts": ["For Re in place of Rh, with one Rh vacancy, in the perfect crystal: the final single point at its highest point in any direction is magnetic, which lowers it by 0.09 eV in r²SCAN, and it wasn't relaxed in that state."]}, "run_times": ["search for forms and paths on the learned potential PET-MAD, 30 runs (107 to 153 atoms): 2 to 2,133 s each on 8 vCPUs (AMD EPYC, Intel Xeon).", "search for forms and paths on the learned potential PET-MAD, 3 runs (151 to 153 atoms): 28 to 8,192 s each on 16 vCPUs (AMD EPYC, Intel Xeon).", "force constants on the learned potential PET-MAD, from which DFT's optimiser starts, 31 runs (151 to 153 atoms): 40 to 311 s each on 8 vCPUs (AMD EPYC, Intel Xeon).", "r²SCAN relaxations of forms, paths and saddles in the DFT code, 37 runs (151 to 153 atoms): 14 to 252 s each on one H100.", "r²SCAN single point, with a search for lower electronic states, in the DFT code, 32 runs (107 to 153 atoms): 35 to 57 s each on one H100.", "PBEsol stresses of the perfect crystal, for its lattice, in the DFT code (1 atoms): 6 s on 16 vCPUs (AMD EPYC).", "PBEsol single point, with a search for lower electronic states, in the DFT code, 9 runs (151 to 153 atoms): 24 to 35 s each on one H100.", "RPBE stresses of the perfect crystal, for its lattice, in the DFT code (1 atoms): 5 s on 16 vCPUs (AMD EPYC).", "RPBE single point, with a search for lower electronic states, in the DFT code, 9 runs (151 to 153 atoms): 27 to 35 s each on one H100.", "r²SCAN single point, with a search for lower electronic states, in the DFT code, 2 runs (108 to 152 atoms): 39 to 40 s each on one H200.", "PBEsol single point, with a search for lower electronic states, in the DFT code (152 atoms): 24 s on one H200.", "RPBE single point, with a search for lower electronic states, in the DFT code (152 atoms): 23 s on one H200.", "r²SCAN relaxations of forms, paths and saddles in the DFT code, 6 runs (107 to 108 atoms): 239 to 675 s each on 8 vCPUs (AMD EPYC 9755, Intel Xeon 6975P-C).", "PBEsol single point, with a search for lower electronic states, in the DFT code, 5 runs (107 to 108 atoms): 139 to 515 s each on 8 vCPUs (AMD EPYC, AMD EPYC 9755).", "RPBE single point, with a search for lower electronic states, in the DFT code, 5 runs (107 to 108 atoms): 259 to 750 s each on 8 vCPUs (AMD EPYC, AMD EPYC 9755)."]}